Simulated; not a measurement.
{"material": "Pn-3m Cu₂O(111) on Pnma Tl₂BeF₄(100)", "family": "junctions of semiconductors and insulators", "design": {"substrate": "Tl2BeF4", "film": "Cu2O", "fit": 1}, "method": "One abrupt interface between two stoichiometric slabs in vacuum, at 0 K, with the film strained to the substrate. Indices are on the axes of each space group's standard setting. Each crystal was relaxed beforehand in r²SCAN+rVV10 in VASP. The learned potential PET-MAD ranked its faces and endings, and with D3 chose the arrangement, and but for magnetic metals and some other magnets set the film's thinning and inner displacements and each slab's far face, which DFT holds as they are. r²SCAN+rVV10 in our DFT code (PAW, 480 eV, dipole correction) relaxed up to 6 Å on each side of the interface, and the same atoms of each slab alone, for up to three pairs of endings. The values are those of the pair with the highest work of separation less the cost of its two cuts, which is the potential's less what the bare slabs gain in DFT. Band edges are those of the unstrained bulk crystals in HSE06, plus any spin–orbit shift from r²SCAN in VASP, lined up by the atoms' potentials in each slab's middle, and followed to the interface along any field there.", "check_against_measurements": {"summary": "The valence offsets were compared with published measurements on 103 pairs, whatever face was measured, and the conduction offsets on 40, many of them derived from measured gaps. They were 0.91 and 0.93 eV off (root mean square). Half of the valence offsets were within 0.38 eV, but 19 missed by over 1 eV, and the worst by 3.9 eV. Sorted afterwards, those with a face that is said to be made neutral by a partly filled plane, or with a warning of a field, did no better than predicting no change, and those with a gap of over 6 eV were about 1.2 eV off. The work and the dipole are unchecked. About a fifth of the library was added after this comparison: most of its magnets, ordered alloys and semimetals, every crystal of over 24 atoms, and those with Pr, Nd or a noble gas.", "properties": {"valence offset": {"bar": "missed, with a mean error in a change of 0.92 eV, against a bar of 0.35 and 1.76 for predicting no change", "least_change_taken_as_resolved": "0.95 eV"}, "conduction offset": {"bar": "missed, with a mean error in a change of 0.70 eV, against a bar of 0.35 and 1.42 for predicting no change", "least_change_taken_as_resolved": "0.95 eV"}}}, "warnings": ["Only those faces of Tl₂BeF₄ that have small cells were tried, so it may have one of lower energy.", "Nothing tests how far the two crystals would react in time, or whether this interface could be grown. Other faces, endings or oxygen contents can give very different values."], "caution": "Some of these results are doubtful; see the notes after them.", "substrate": {"formula": "Tl2BeF4", "space_group": "Pnma", "lattice_lengths_A": [7.598, 5.732, 10.187], "face": "(100)", "cells_in_the_ending": 1, "outer_planes_before_relaxing": "Tl, F at 0.4 Å, TlF₃ at 1.5 Å, Be₂ at 2.0 Å (the cut goes through a plane of Tl₂F, and leaves it partly filled, with Tl)", "on_the_relaxed_bare_face": "each element's outermost atom lies at a depth of 0.0 Å for Tl, 0.6 Å for F and 1.9 Å for Be", "hse06_gap_eV": 5.07, "r2scan_rvv10_gap_without_spin_orbit_coupling_eV": 4.61, "spin_orbit_coupling_included": true, "bare_ionisation_energy_eV": 7.08, "bare_electron_affinity_eV": 2.01}, "film": {"formula": "Cu2O", "space_group": "Pn-3m", "lattice_lengths_A": [4.24, 4.24, 4.24], "face": "(111)", "cells_in_the_ending": 1, "outer_planes_before_relaxing": "O, Cu₄ at 0.6 Å, O at 1.2 Å, O at 2.4 Å", "on_the_relaxed_bare_face": "each element's outermost atom lies at a depth of 0.0 Å for O and 0.7 Å for Cu", "note": "The lattice lengths are the unstrained crystal's, and the bare levels the strained film's.", "hse06_gap_eV": 1.95, "r2scan_rvv10_gap_without_spin_orbit_coupling_eV": 0.79, "spin_orbit_coupling_included": true, "bare_ionisation_energy_eV": 5.86, "bare_electron_affinity_eV": 3.91}, "fit": "2 cells of Cu₂O(111) on 1 of Tl₂BeF₄(100), with [10-1] along [010], in 58.4 Å² and 178 atoms; the film is strained by −1.9% and −4.4% in the plane and +5.4% along its normal", "values": {"valence_offset_eV": 1.61, "conduction_offset_eV": -1.51, "work_of_separation_J_per_m2": 0.63, "shortest_distance_across_A": 1.89, "interface_dipole_eV": 0.39, "alignment": "straddling (type I), with the lower conduction edge in Cu₂O and the higher valence edge in Cu₂O"}, "standard_errors": {}, "definitions": {"valence_offset_eV": "The film's valence edge less the substrate's.", "conduction_offset_eV": "The film's conduction edge less the substrate's.", "work_of_separation_J_per_m2": "The energy to part the interface into two relaxed slabs, with the film still strained.", "shortest_distance_across_A": "The shortest distance between an atom of the substrate and one of the film.", "interface_dipole_eV": "How far joining raises the film's levels against the substrate's, from where a common vacuum level puts them."}, "search": ["the learned potential PET-MAD, with D3's dispersion, relaxed 32 placings, and has a work of separation of 0.64 J/m² for this one", "Tl₂BeF₄ ends, before relaxing and in one cell of its face, in Tl, F at 0.4 Å, TlF₃ at 1.5 Å, Be₂ at 2.0 Å (the cut goes through a plane of Tl₂F, and leaves it partly filled, with Tl)", "Cu₂O ends, before relaxing and in one cell of its face, in O, Cu₄ at 0.6 Å, O at 1.2 Å, O at 2.4 Å"], "other_endings": [], "bonding": "shortest distance across 1.89 Å (Cu–F, the film's atom first); contacts within 1.17 times their covalent radii and 0.7 Å of both atoms' shortest: Cu–F 1.7 per nm² at 1.89 Å, Cu–Tl 5.1 per nm² at 2.56–3.04 Å", "structure": {"cell_A": [[5.732, 0.0, 0.0], [0.0, 10.187, 0.0], [0.0, 0.0, 56.0]], "symbols": "Tl F Tl F F F Be Be F F F Tl F Tl Tl F Tl F F F Be Be F F F Tl F Tl Tl F Tl F F F Be Be F F F Tl F Tl Tl F Tl F F F Be Be F F F Tl F Tl Tl F Tl F F F Be Be F F F Tl F Tl O Cu Cu Cu Cu O O Cu Cu Cu Cu O O Cu Cu Cu Cu O O Cu Cu Cu Cu O O Cu Cu Cu Cu O O Cu Cu Cu Cu O O Cu Cu Cu Cu O O Cu Cu Cu Cu O O Cu Cu Cu Cu O O Cu Cu Cu Cu O O Cu Cu Cu Cu O O Cu Cu Cu Cu O O Cu Cu Cu Cu O O Cu Cu Cu Cu O O Cu Cu Cu Cu O O Cu Cu Cu Cu O O Cu Cu Cu Cu O O Cu Cu Cu Cu O", "substrate_atoms": 70, "positions_from_the_learned_potential_A": [[4.24, 3.01, 6.75], [4.3, 6.34, 7.35], [4.28, 8.88, 8.13], [0.29, 1.89, 8.09], [2.81, 1.42, 8.11], [1.15, 9.67, 8.31], [4.28, 5.87, 8.78], [1.42, 0.96, 8.67], [4.25, 4.3, 8.88], [5.53, 6.4, 9.56], [3.03, 6.42, 9.55], [1.41, 4.27, 9.64], [1.44, 1.12, 10.22], [4.3, 1.88, 10.57], [1.42, 8.33, 10.71], [4.3, 9.25, 11.06], [4.29, 6.07, 12.11], [0.17, 3.58, 12.18], [2.7, 3.58, 12.19], [1.43, 5.74, 12.28], [4.3, 9.36, 12.6], [1.43, 4.26, 12.77], [4.3, 0.65, 13.1], [5.57, 8.68, 13.19], [3.03, 8.68, 13.19], [1.43, 0.93, 13.33], [1.43, 4.17, 14.32], [4.3, 3.15, 14.49], [1.43, 7.04, 14.69], [4.3, 6.01, 14.86], [4.3, 9.26, 15.84], [0.16, 1.51, 15.99], [2.7, 1.51, 15.99], [1.43, 9.53, 16.07], [4.3, 5.92, 16.4], [1.43, 0.83, 16.57], [4.3, 4.44, 16.9], [5.57, 6.6, 16.98], [3.03, 6.6, 16.98], [1.43, 4.17, 17.13], [1.43, 0.92, 18.12], [4.3, 1.94, 18.29], [1.43, 8.24, 18.49], [4.3, 9.27, 18.66], [4.3, 6.02, 19.64], [0.16, 3.59, 19.79], [2.7, 3.59, 19.79], [1.43, 5.75, 19.87], [4.3, 9.36, 20.2], [1.44, 4.26, 20.36], [4.31, 0.67, 20.66], [5.58, 8.69, 20.75], [3.03, 8.69, 20.76], [1.43, 0.9, 20.97], [1.43, 4.14, 21.9], [4.37, 3.16, 22.3], [1.39, 7.07, 22.19], [4.45, 5.92, 22.47], [4.08, 9.6, 24.55], [0.22, 1.15, 23.51], [2.36, 1.69, 24.75], [1.2, 9.67, 25.14], [4.35, 6.1, 24.0], [1.01, 1.0, 24.82], [4.28, 4.73, 24.68], [5.57, 6.96, 24.5], [3.08, 6.95, 24.34], [1.67, 4.16, 24.84], [0.04, 1.64, 25.94], [1.48, 7.45, 26.17], [2.19, 6.66, 49.25], [5.23, 7.87, 48.33], [3.61, 5.89, 48.45], [0.78, 5.82, 48.49], [2.12, 8.28, 48.45], [5.05, 4.92, 47.83], [4.94, 8.73, 46.67], [4.99, 5.17, 45.99], [0.61, 7.9, 45.85], [3.54, 7.86, 45.9], [2.09, 5.32, 45.97], [2.08, 6.99, 45.23], [4.94, 5.35, 44.15], [2.07, 7.03, 43.41], [3.51, 9.58, 43.41], [0.64, 9.58, 43.41], [4.94, 7.03, 43.41], [4.94, 8.71, 42.67], [2.07, 7.05, 41.57], [4.94, 8.73, 40.83], [3.51, 6.18, 40.83], [0.64, 6.18, 40.83], [2.07, 8.73, 40.83], [4.94, 5.31, 40.1], [4.94, 8.75, 38.99], [4.94, 5.33, 38.25], [0.64, 7.88, 38.25], [3.51, 7.88, 38.25], [2.07, 5.33, 38.25], [2.07, 7.01, 37.52], [4.94, 5.35, 36.41], [2.07, 7.03, 35.67], [3.51, 9.58, 35.67], [0.64, 9.58, 35.67], [4.94, 7.03, 35.67], [4.94, 8.71, 34.94], [2.07, 7.05, 33.83], [4.94, 8.73, 33.09], [3.51, 6.18, 33.09], [0.64, 6.18, 33.09], [2.07, 8.73, 33.09], [4.94, 5.31, 32.36], [4.91, 8.87, 31.27], [5.06, 5.25, 30.53], [0.6, 7.92, 30.61], [3.47, 7.92, 30.66], [2.09, 5.3, 30.74], [2.04, 6.99, 30.03], [5.23, 5.23, 28.7], [2.51, 6.43, 28.28], [3.54, 9.45, 28.11], [0.5, 9.5, 28.17], [4.96, 6.97, 28.15], [4.9, 8.59, 27.3], [5.05, 1.56, 49.25], [2.36, 2.78, 48.33], [0.75, 0.8, 48.45], [3.65, 0.73, 48.49], [4.99, 3.18, 48.45], [2.18, 10.02, 47.83], [2.07, 3.64, 46.67], [2.12, 0.07, 45.99], [3.48, 2.8, 45.85], [0.67, 2.76, 45.9], [4.96, 0.23, 45.97], [4.94, 1.9, 45.23], [2.07, 0.26, 44.15], [4.94, 1.94, 43.41], [0.64, 4.49, 43.41], [3.51, 4.48, 43.41], [2.07, 1.94, 43.41], [2.07, 3.61, 42.67], [4.94, 1.95, 41.57], [2.07, 3.63, 40.83], [0.64, 1.09, 40.83], [3.51, 1.09, 40.83], [4.94, 3.63, 40.83], [2.07, 0.22, 40.1], [2.07, 3.65, 38.99], [2.07, 0.24, 38.25], [3.51, 2.79, 38.25], [0.64, 2.78, 38.25], [4.94, 0.24, 38.25], [4.94, 1.92, 37.52], [2.07, 0.26, 36.41], [4.94, 1.94, 35.67], [0.64, 4.49, 35.67], [3.51, 4.48, 35.67], [2.07, 1.94, 35.67], [2.07, 3.61, 34.94], [4.94, 1.95, 33.83], [2.07, 3.63, 33.09], [0.64, 1.09, 33.09], [3.51, 1.09, 33.09], [4.94, 3.63, 33.09], [2.07, 0.22, 32.36], [2.13, 3.54, 31.26], [2.08, 0.22, 30.52], [3.56, 2.75, 30.42], [0.71, 2.73, 30.43], [4.94, 0.31, 30.42], [5.0, 1.96, 29.59], [2.06, 0.18, 28.68], [5.31, 1.82, 27.76], [1.01, 4.37, 28.08], [3.78, 4.35, 28.0], [2.25, 1.92, 28.08], [2.37, 3.52, 27.23]], "relaxed_positions_A": [[4.24, 3.01, 6.75], [4.3, 6.34, 7.35], [4.28, 8.88, 8.13], [0.29, 1.89, 8.09], [2.81, 1.42, 8.11], [1.15, 9.67, 8.31], [4.28, 5.87, 8.78], [1.42, 0.96, 8.67], [4.25, 4.3, 8.88], [5.53, 6.4, 9.56], [3.03, 6.42, 9.55], [1.41, 4.27, 9.64], [1.44, 1.12, 10.22], [4.3, 1.88, 10.57], [1.42, 8.33, 10.71], [4.3, 9.25, 11.06], [4.29, 6.07, 12.11], [0.17, 3.58, 12.18], [2.7, 3.58, 12.19], [1.43, 5.74, 12.28], [4.3, 9.36, 12.6], [1.43, 4.26, 12.77], [4.3, 0.65, 13.1], [5.57, 8.68, 13.19], [3.03, 8.68, 13.19], [1.43, 0.93, 13.33], [1.43, 4.17, 14.32], [4.3, 3.15, 14.49], [1.43, 7.04, 14.69], [4.3, 6.01, 14.86], [4.3, 9.26, 15.84], [0.16, 1.51, 15.99], [2.7, 1.51, 15.99], [1.43, 9.53, 16.07], [4.3, 5.92, 16.4], [1.43, 0.83, 16.57], [4.3, 4.44, 16.9], [5.57, 6.6, 16.98], [3.03, 6.6, 16.98], [1.43, 4.17, 17.13], [1.43, 0.92, 18.12], [4.3, 1.94, 18.29], [1.43, 8.24, 18.49], [4.3, 9.27, 18.66], [4.3, 6.02, 19.64], [0.16, 3.59, 19.79], [2.7, 3.59, 19.79], [1.43, 5.75, 19.87], [4.3, 9.36, 20.2], [1.44, 4.25, 20.36], [4.33, 0.67, 20.66], [5.58, 8.69, 20.75], [3.02, 8.7, 20.77], [1.41, 0.89, 20.9], [1.42, 4.14, 21.9], [4.41, 3.15, 22.25], [1.39, 7.07, 22.19], [4.47, 5.89, 22.46], [4.13, 9.58, 24.51], [0.28, 1.14, 23.45], [2.4, 1.64, 24.75], [1.21, 9.62, 25.05], [4.36, 6.09, 23.99], [1.04, 0.96, 24.76], [4.26, 4.72, 24.68], [5.58, 6.93, 24.51], [3.09, 6.96, 24.32], [1.67, 4.1, 24.77], [0.06, 1.59, 25.88], [1.51, 7.45, 26.16], [2.17, 6.68, 49.22], [5.21, 7.89, 48.31], [3.6, 5.91, 48.42], [0.77, 5.84, 48.46], [2.11, 8.3, 48.43], [5.04, 4.94, 47.8], [4.92, 8.75, 46.65], [4.98, 5.19, 45.96], [0.6, 7.92, 45.83], [3.52, 7.88, 45.88], [2.08, 5.34, 45.95], [2.06, 7.01, 45.2], [4.92, 5.37, 44.12], [2.06, 7.05, 43.39], [3.49, 9.6, 43.39], [0.63, 9.6, 43.38], [4.92, 7.05, 43.39], [4.92, 8.73, 42.65], [2.06, 7.07, 41.54], [4.92, 8.75, 40.81], [3.49, 6.2, 40.81], [0.63, 6.2, 40.8], [2.06, 8.75, 40.81], [4.92, 5.33, 40.07], [4.92, 8.77, 38.96], [4.92, 5.35, 38.23], [0.63, 7.9, 38.23], [3.49, 7.9, 38.23], [2.06, 5.35, 38.23], [2.06, 7.03, 37.49], [4.92, 5.37, 36.38], [2.06, 7.05, 35.65], [3.49, 9.6, 35.65], [0.63, 9.6, 35.65], [4.92, 7.05, 35.65], [4.92, 8.73, 34.91], [2.06, 7.07, 33.81], [4.92, 8.75, 33.07], [3.49, 6.2, 33.07], [0.63, 6.2, 33.07], [2.06, 8.75, 33.07], [4.92, 5.33, 32.33], [4.88, 8.89, 31.24], [5.03, 5.25, 30.49], [0.57, 7.94, 30.59], [3.46, 7.92, 30.62], [2.08, 5.29, 30.69], [2.01, 6.99, 30.01], [5.25, 5.23, 28.65], [2.53, 6.41, 28.27], [3.51, 9.45, 28.05], [0.49, 9.52, 28.12], [4.94, 6.96, 28.1], [4.89, 8.58, 27.27], [5.04, 1.58, 49.22], [2.35, 2.8, 48.31], [0.73, 0.82, 48.42], [3.64, 0.75, 48.46], [4.98, 3.2, 48.43], [2.17, 10.04, 47.8], [2.06, 3.66, 46.65], [2.11, 0.09, 45.96], [3.47, 2.82, 45.83], [0.66, 2.78, 45.88], [4.94, 0.25, 45.95], [4.93, 1.92, 45.2], [2.06, 0.28, 44.12], [4.92, 1.96, 43.39], [0.63, 4.5, 43.39], [3.49, 4.5, 43.38], [2.06, 1.95, 43.39], [2.06, 3.63, 42.65], [4.92, 1.97, 41.54], [2.06, 3.65, 40.81], [0.63, 1.11, 40.81], [3.49, 1.11, 40.8], [4.92, 3.65, 40.81], [2.06, 0.24, 40.07], [2.06, 3.67, 38.96], [2.06, 0.26, 38.23], [3.49, 2.81, 38.23], [0.63, 2.8, 38.23], [4.92, 0.26, 38.23], [4.92, 1.94, 37.49], [2.06, 0.28, 36.38], [4.92, 1.96, 35.65], [0.63, 4.5, 35.65], [3.49, 4.5, 35.65], [2.06, 1.95, 35.65], [2.06, 3.63, 34.91], [4.92, 1.97, 33.81], [2.06, 3.65, 33.07], [0.63, 1.11, 33.07], [3.49, 1.11, 33.07], [4.92, 3.65, 33.07], [2.06, 0.24, 32.33], [2.12, 3.54, 31.24], [2.07, 0.25, 30.49], [3.57, 2.76, 30.4], [0.69, 2.74, 30.41], [4.94, 0.34, 30.39], [4.99, 1.98, 29.53], [2.05, 0.19, 28.64], [5.32, 1.82, 27.7], [1.02, 4.36, 28.03], [3.8, 4.37, 27.93], [2.26, 1.91, 28.01], [2.4, 3.52, 27.18]], "largest_force_eV_per_A": 0.042}, "notes_on_the_results": {"warnings": ["Tl₂BeF₄'s bare levels, and so the dipole, are those of its partly filled plane, and may be far from a real surface's. So may the line-up, where the crystals hardly bond.", "The joined cell has rearranged, moving an atom of F in Tl₂BeF₄ by 1.5 Å, and another search could end elsewhere."]}, "run_times": ["structure search with the learned potential PET-MAD and D3 (178 atoms): 326 s on 16 vCPUs (Intel Xeon).", "r²SCAN+rVV10 potentials and edges of a bulk crystal in our DFT code, 2 runs (6 to 28 atoms): 6 to 10 s each on 16 vCPUs (AMD EPYC).", "HSE06 band edges of a bulk crystal in our DFT code (28 atoms): 10 s on 60 vCPUs (AMD EPYC).", "HSE06 band edges of a bulk crystal in our DFT code (6 atoms): 9 s on 16 vCPUs (AMD EPYC).", "r²SCAN+rVV10 relaxation of a slab in our DFT code, 3 runs (70 to 178 atoms): 155 to 1,055 s each on 16 vCPUs (Intel Xeon).", "r²SCAN+rVV10 single point of a slab in our DFT code, 3 runs (70 to 178 atoms): 42 to 367 s each on 16 vCPUs (Intel Xeon)."]}